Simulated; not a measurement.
{"material": "F-43m GaSb(110) on I4₁/amd Mg₂NF(001)", "family": "junctions of semiconductors and insulators", "design": {"substrate": "Mg2NF", "film": "GaSb", "fit": 1}, "method": "One abrupt interface between two stoichiometric slabs in vacuum, at 0 K, with the film strained to the substrate. Indices are on the axes of each space group's standard setting. Each crystal was relaxed beforehand in r²SCAN+rVV10 in VASP. The learned potential PET-MAD ranked its faces and endings, and with D3 chose the arrangement, and but for magnetic metals and some other magnets set the film's thinning and inner displacements and each slab's far face, which DFT holds as they are. r²SCAN+rVV10 in our DFT code (PAW, 480 eV, dipole correction) relaxed up to 6 Å on each side of the interface, and the same atoms of each slab alone, for up to three pairs of endings. The values are those of the pair with the highest work of separation less the cost of its two cuts, which is the potential's less what the bare slabs gain in DFT. Band edges are those of the unstrained bulk crystals in HSE06, plus any spin–orbit shift from r²SCAN in VASP, lined up by the atoms' potentials in each slab's middle, and followed to the interface along any field there.", "check_against_measurements": {"summary": "The valence offsets were compared with published measurements on 103 pairs, whatever face was measured, and the conduction offsets on 40, many of them derived from measured gaps. They were 0.91 and 0.93 eV off (root mean square). Half of the valence offsets were within 0.38 eV, but 19 missed by over 1 eV, and the worst by 3.9 eV. Sorted afterwards, those with a face that is said to be made neutral by a partly filled plane, or with a warning of a field, did no better than predicting no change, and those with a gap of over 6 eV were about 1.2 eV off. The work and the dipole are unchecked. About a fifth of the library was added after this comparison: most of its magnets, ordered alloys and semimetals, every crystal of over 24 atoms, and those with Pr, Nd or a noble gas.", "properties": {"valence offset": {"bar": "missed, with a mean error in a change of 0.92 eV, against a bar of 0.35 and 1.76 for predicting no change", "least_change_taken_as_resolved": "0.95 eV"}, "conduction offset": {"bar": "missed, with a mean error in a change of 0.70 eV, against a bar of 0.35 and 1.42 for predicting no change", "least_change_taken_as_resolved": "0.95 eV"}}}, "known_limit": "Our DFT code often warns that a k-mesh, which is shifted off Γ, lacks the crystal's symmetry. For 107 bulk crystals with that warning, the HSE06 gaps were within 0.1 eV of VASP's. Its effect on the slabs is untested.", "warnings": ["Nothing tests how far the two crystals would react in time, or whether this interface could be grown. Other faces, endings or oxygen contents can give very different values."], "substrate": {"formula": "Mg2NF", "space_group": "I4_1/amd", "lattice_lengths_A": [4.156, 4.156, 9.986], "face": "(001)", "cells_in_the_ending": 1, "outer_planes_before_relaxing": "Mg, NF at 0.4 Å, Mg at 0.7 Å, Mg at 2.5 Å", "on_the_relaxed_bare_face": "each element's outermost atom lies at a depth of 0.0 Å for Mg, 0.1 Å for F and 0.3 Å for N", "hse06_gap_eV": 3.67, "r2scan_rvv10_gap_without_spin_orbit_coupling_eV": 2.93, "spin_orbit_coupling_included": false, "bare_ionisation_energy_eV": 4.92, "bare_electron_affinity_eV": 1.25}, "film": {"formula": "GaSb", "space_group": "F-43m", "lattice_lengths_A": [6.11, 6.11, 6.11], "face": "(110)", "cells_in_the_ending": 1, "outer_planes_before_relaxing": "GaSb, GaSb at 2.2 Å", "on_the_relaxed_bare_face": "each element's outermost atom lies at a depth of 0.0 Å for Sb and 0.8 Å for Ga", "note": "The lattice lengths are the unstrained crystal's, and the bare levels the strained film's.", "hse06_gap_eV": 0.61, "r2scan_rvv10_gap_without_spin_orbit_coupling_eV": 0.49, "spin_orbit_coupling_included": true, "bare_ionisation_energy_eV": 4.54, "bare_electron_affinity_eV": 3.93}, "fit": "2 cells of GaSb(110) on 3 of Mg₂NF(001), with [1-10] along [100], in 51.8 Å² and 140 atoms; the film is strained by +2.0% and −3.8% in the plane and +0.0% along its normal", "values": {"valence_offset_eV": 1.42, "conduction_offset_eV": -1.64, "work_of_separation_J_per_m2": 0.55, "shortest_distance_across_A": 2.03, "interface_dipole_eV": 1.04, "alignment": "straddling (type I), with the lower conduction edge in GaSb and the higher valence edge in GaSb"}, "standard_errors": {}, "definitions": {"valence_offset_eV": "The film's valence edge less the substrate's.", "conduction_offset_eV": "The film's conduction edge less the substrate's.", "work_of_separation_J_per_m2": "The energy to part the interface into two relaxed slabs, with the film still strained.", "shortest_distance_across_A": "The shortest distance between an atom of the substrate and one of the film.", "interface_dipole_eV": "How far joining raises the film's levels against the substrate's, from where a common vacuum level puts them."}, "search": ["the learned potential PET-MAD, with D3's dispersion, relaxed 32 placings, and has a work of separation of 0.54 J/m² for this one", "Mg₂NF ends, before relaxing and in one cell of its face, in Mg, NF at 0.4 Å, Mg at 0.7 Å, Mg at 2.5 Å", "GaSb ends, before relaxing and in one cell of its face, in GaSb, GaSb at 2.2 Å"], "other_endings": [], "bonding": "shortest distance across 2.03 Å (Ga–N, the film's atom first); contacts within 1.17 times their covalent radii and 0.7 Å of both atoms' shortest: Ga–N 1.9 per nm² at 2.03 Å, Sb–Mg 5.8 per nm² at 3.14–3.16 Å", "structure": {"cell_A": [[4.156, 0.0, 0.0], [0.0, 12.468, 0.0], [0.0, 0.0, 56.0]], "symbols": "Mg N F Mg Mg N F Mg Mg N F Mg Mg N F Mg Mg N F Mg Mg N F Mg Mg N F Mg Mg N F Mg Mg N F Mg Mg N F Mg Mg N F Mg Mg N F Mg Mg N F Mg Mg N F Mg Mg N F Mg Mg N F Mg Mg N F Mg Mg N F Mg Mg N F Mg Mg N F Mg Mg N F Mg Mg N F Mg Mg N F Mg Mg N F Mg Ga Sb Ga Sb Ga Sb Ga Sb Ga Sb Ga Sb Ga Sb Ga Sb Ga Sb Ga Sb Ga Sb Ga Sb Ga Sb Ga Sb Ga Sb Ga Sb Ga Sb Ga Sb Ga Sb Ga Sb Ga Sb Ga Sb", "substrate_atoms": 96, "positions_from_the_learned_potential_A": [[2.07, 2.08, 6.83], [2.07, 4.16, 7.16], [4.15, 2.08, 6.89], [4.15, 12.47, 7.42], [2.08, 4.16, 9.25], [4.15, 4.16, 9.63], [2.08, 2.08, 9.69], [4.15, 2.08, 10.02], [4.16, 4.16, 11.76], [4.16, 2.08, 12.13], [2.08, 4.16, 12.13], [2.08, 2.08, 12.5], [4.16, 2.08, 14.26], [2.08, 2.08, 14.63], [4.16, 4.16, 14.63], [2.08, 0.0, 15.0], [2.08, 2.08, 16.75], [2.08, 4.16, 17.12], [4.16, 2.08, 17.12], [0.0, 0.0, 17.49], [2.08, 4.16, 19.25], [4.16, 4.16, 19.62], [2.08, 2.08, 19.62], [0.0, 2.08, 19.99], [0.0, 4.15, 21.75], [0.0, 2.05, 22.06], [2.08, 4.14, 22.02], [2.08, 2.07, 22.39], [0.0, 2.09, 24.21], [2.08, 2.08, 24.46], [0.0, 12.46, 24.67], [2.08, 0.13, 24.93], [2.07, 6.23, 6.83], [2.07, 8.31, 7.16], [4.15, 6.23, 6.89], [4.15, 4.15, 7.42], [2.08, 8.31, 9.25], [4.15, 8.31, 9.63], [2.08, 6.23, 9.69], [4.15, 6.23, 10.02], [4.16, 8.31, 11.76], [4.16, 6.23, 12.13], [2.08, 8.31, 12.13], [2.08, 6.23, 12.5], [4.16, 6.23, 14.26], [2.08, 6.23, 14.63], [4.16, 8.31, 14.63], [2.08, 4.16, 15.0], [2.08, 6.23, 16.75], [2.08, 8.31, 17.12], [4.16, 6.23, 17.12], [0.0, 4.16, 17.49], [2.08, 8.31, 19.25], [4.16, 8.31, 19.62], [2.08, 6.23, 19.62], [0.0, 6.23, 19.99], [0.0, 8.31, 21.82], [0.0, 6.23, 22.06], [2.08, 8.37, 22.12], [2.08, 6.21, 22.41], [0.0, 6.19, 24.21], [2.08, 6.16, 24.52], [0.01, 4.15, 24.25], [2.07, 4.12, 24.82], [2.07, 10.39, 6.83], [2.07, 0.0, 7.16], [4.15, 10.39, 6.89], [4.15, 8.31, 7.42], [2.08, 12.47, 9.25], [4.15, 12.47, 9.63], [2.08, 10.39, 9.69], [4.15, 10.39, 10.02], [4.16, 12.47, 11.76], [4.16, 10.39, 12.13], [2.08, 12.47, 12.13], [2.08, 10.39, 12.5], [4.16, 10.39, 14.26], [2.08, 10.39, 14.63], [4.16, 12.47, 14.63], [2.08, 8.31, 15.0], [2.08, 10.39, 16.75], [2.08, 12.47, 17.12], [4.16, 10.39, 17.12], [0.0, 8.31, 17.49], [2.08, 12.47, 19.25], [4.16, 12.47, 19.62], [2.08, 10.39, 19.62], [0.0, 10.39, 19.99], [0.0, 0.01, 21.73], [0.0, 10.43, 22.18], [2.08, 12.43, 22.09], [2.08, 10.41, 22.43], [0.0, 10.4, 24.34], [2.08, 10.45, 24.89], [0.0, 8.34, 24.13], [2.08, 8.12, 25.02], [2.07, 10.13, 48.36], [4.15, 8.81, 49.17], [0.0, 7.52, 46.84], [2.08, 5.91, 46.7], [2.08, 10.59, 44.56], [0.0, 8.98, 44.6], [0.0, 7.48, 42.42], [2.08, 5.89, 42.42], [2.08, 10.6, 40.26], [4.16, 9.01, 40.26], [0.0, 7.48, 38.1], [2.08, 5.89, 38.1], [2.08, 10.6, 35.94], [4.16, 9.01, 35.94], [0.0, 7.48, 33.78], [2.08, 5.89, 33.78], [2.08, 10.7, 31.5], [4.15, 9.12, 31.69], [0.0, 7.58, 29.61], [2.08, 6.01, 29.72], [2.08, 10.22, 26.91], [0.0, 8.63, 27.28], [2.07, 3.9, 48.36], [4.15, 2.57, 49.17], [0.0, 1.28, 46.84], [2.08, 12.14, 46.7], [2.08, 4.35, 44.56], [0.0, 2.75, 44.6], [0.0, 1.25, 42.42], [2.08, 12.12, 42.42], [2.08, 4.37, 40.26], [4.16, 2.77, 40.26], [0.0, 1.25, 38.1], [2.08, 12.12, 38.1], [2.08, 4.37, 35.94], [4.16, 2.77, 35.94], [0.0, 1.25, 33.78], [2.08, 12.12, 33.78], [2.08, 4.28, 31.69], [0.0, 2.69, 31.58], [0.01, 1.18, 29.35], [2.08, 12.04, 29.15], [2.07, 4.13, 27.99], [4.15, 2.81, 27.24]], "relaxed_positions_A": [[2.07, 2.08, 6.83], [2.07, 4.16, 7.16], [4.15, 2.08, 6.89], [4.15, 12.47, 7.42], [2.08, 4.16, 9.25], [4.15, 4.16, 9.63], [2.08, 2.08, 9.69], [4.15, 2.08, 10.02], [4.16, 4.16, 11.76], [4.16, 2.08, 12.13], [2.08, 4.16, 12.13], [2.08, 2.08, 12.5], [4.16, 2.08, 14.26], [2.08, 2.08, 14.63], [4.16, 4.16, 14.63], [2.08, 0.0, 15.0], [2.08, 2.08, 16.75], [2.08, 4.16, 17.12], [4.16, 2.08, 17.12], [0.0, 0.0, 17.49], [2.08, 4.16, 19.25], [4.16, 4.16, 19.62], [2.08, 2.08, 19.62], [0.0, 2.08, 19.99], [0.0, 4.15, 21.77], [0.0, 2.05, 22.06], [2.08, 4.14, 22.08], [2.08, 2.06, 22.4], [0.0, 2.07, 24.22], [2.08, 2.07, 24.46], [0.0, 12.45, 24.75], [2.08, 0.14, 25.0], [2.07, 6.23, 6.83], [2.07, 8.31, 7.16], [4.15, 6.23, 6.89], [4.15, 4.15, 7.42], [2.08, 8.31, 9.25], [4.15, 8.31, 9.63], [2.08, 6.23, 9.69], [4.15, 6.23, 10.02], [4.16, 8.31, 11.76], [4.16, 6.23, 12.13], [2.08, 8.31, 12.13], [2.08, 6.23, 12.5], [4.16, 6.23, 14.26], [2.08, 6.23, 14.63], [4.16, 8.31, 14.63], [2.08, 4.16, 15.0], [2.08, 6.23, 16.75], [2.08, 8.31, 17.12], [4.16, 6.23, 17.12], [0.0, 4.16, 17.49], [2.08, 8.31, 19.25], [4.16, 8.31, 19.62], [2.08, 6.23, 19.62], [0.0, 6.23, 19.99], [0.0, 8.31, 21.84], [0.0, 6.23, 22.08], [2.08, 8.37, 22.2], [2.08, 6.22, 22.43], [0.0, 6.19, 24.23], [2.08, 6.15, 24.55], [0.0, 4.14, 24.25], [2.08, 4.1, 24.79], [2.07, 10.39, 6.83], [2.07, 0.0, 7.16], [4.15, 10.39, 6.89], [4.15, 8.31, 7.42], [2.08, 12.47, 9.25], [4.15, 12.47, 9.63], [2.08, 10.39, 9.69], [4.15, 10.39, 10.02], [4.16, 12.47, 11.76], [4.16, 10.39, 12.13], [2.08, 12.47, 12.13], [2.08, 10.39, 12.5], [4.16, 10.39, 14.26], [2.08, 10.39, 14.63], [4.16, 12.47, 14.63], [2.08, 8.31, 15.0], [2.08, 10.39, 16.75], [2.08, 12.47, 17.12], [4.16, 10.39, 17.12], [0.0, 8.31, 17.49], [2.08, 12.47, 19.25], [4.16, 12.47, 19.62], [2.08, 10.39, 19.62], [0.0, 10.39, 19.99], [0.0, 0.01, 21.73], [0.0, 10.43, 22.2], [2.08, 12.42, 22.11], [2.08, 10.41, 22.47], [0.0, 10.4, 24.36], [2.08, 10.45, 24.92], [0.0, 8.34, 24.2], [2.08, 8.11, 25.05], [2.08, 10.15, 48.41], [4.15, 8.82, 49.22], [0.0, 7.53, 46.88], [2.08, 5.92, 46.74], [2.08, 10.6, 44.6], [0.0, 9.0, 44.64], [0.0, 7.5, 42.46], [2.08, 5.91, 42.46], [2.08, 10.62, 40.3], [4.16, 9.03, 40.3], [0.0, 7.5, 38.14], [2.08, 5.91, 38.14], [2.08, 10.62, 35.98], [4.16, 9.03, 35.98], [0.0, 7.5, 33.82], [2.08, 5.91, 33.82], [2.08, 10.72, 31.54], [4.16, 9.14, 31.74], [0.0, 7.58, 29.69], [2.08, 6.03, 29.76], [2.08, 10.23, 26.93], [0.0, 8.64, 27.34], [2.08, 3.92, 48.41], [4.15, 2.59, 49.22], [0.0, 1.3, 46.88], [2.08, 12.16, 46.74], [2.08, 4.37, 44.6], [0.0, 2.77, 44.64], [0.0, 1.27, 42.46], [2.08, 12.14, 42.46], [2.08, 4.38, 40.3], [4.16, 2.79, 40.3], [0.0, 1.27, 38.14], [2.08, 12.14, 38.14], [2.08, 4.38, 35.98], [4.16, 2.79, 35.98], [0.0, 1.27, 33.82], [2.08, 12.14, 33.82], [2.08, 4.29, 31.74], [0.0, 2.69, 31.63], [0.0, 1.19, 29.41], [2.08, 12.05, 29.15], [2.08, 4.15, 28.03], [4.16, 2.81, 27.28]], "largest_force_eV_per_A": 0.036}, "run_times": ["structure search with the learned potential PET-MAD and D3 (140 atoms): 232 s on 16 vCPUs (AMD EPYC).", "r²SCAN+rVV10 potentials and edges of a bulk crystal in our DFT code, 2 runs (2 to 8 atoms): 4 s each on 16 vCPUs (AMD EPYC).", "HSE06 band edges of a bulk crystal in our DFT code, 2 runs (2 to 8 atoms): 4 to 8 s each on 16 vCPUs (AMD EPYC).", "r²SCAN+rVV10 relaxation of a slab in our DFT code, 3 runs (44 to 140 atoms): 49 to 806 s each on 16 vCPUs (AMD EPYC, Intel Xeon).", "r²SCAN+rVV10 single point of a slab in our DFT code, 3 runs (44 to 140 atoms): 64 to 315 s each on 16 vCPUs (Intel Xeon)."]}